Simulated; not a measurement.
{"formula": "Nb10Ga6N", "space_group": "P-31m", "property": "Bader charges", "method": {"name": "r²SCAN, with Bader's analysis of the density", "program": "our DFT code", "known_error": "In our tests on over 100 crystals, our DFT code's and VASP's mean charges of an element differed by 0.01 e in the median, and by about 0.3 e at most, in perchlorates, where our DFT code's match a calculation with all the electrons."}, "notes": ["Sites are numbered by element in the order of the structure's list, and are given only where an element's atoms differ by 0.05 e or more.", "A Bader charge is not an oxidation state: in a salt it's usually smaller, and in an alloy it also counts how the atoms share the space.", "Our own script averages the atoms' charges, and gives any maximum of the density on a bond between two like atoms of a non-metal or metalloid to those atoms.", "Electrons between the atoms, as in an electride, count as an atom's unless the density has a maximum there."], "structure": {"cell": {"a": 7.733, "c": 5.253}, "sites": [["Nb", "2c", "1/3", "2/3", 0], ["Nb", "2d", "1/3", "2/3", 0.5], ["Nb", "6k", 0.2339, 0, 0.2455], ["Ga", "6k", 0.402, 0, 0.7442], ["N", "1a", 0, 0, 0]], "relaxed_in": "r²SCAN", "starting_structure": "a guess, made by putting other elements into another crystal's structure, and relaxing or resizing it with learned potentials"}, "values": {"mean_charges_e": {"Nb": 0.81, "Ga": -1.06, "N": -1.75}, "charges_of_unlike_sites_e": {"Nb1": 0.69, "Nb2": 0.65, "Nb3": 0.9}, "mean_basin_volumes_Å3": {"Nb": 15.6, "Ga": 17.5, "N": 10.6}}, "ground_state": {"method": "r²SCAN", "program": "our DFT code", "energy_above_hull_meV_per_atom": 0, "magnetic_order": "none"}, "run_times": {"this_property": ["Our DFT code, r²SCAN single point with Bader charges (17 atoms, 490 k-points): 21 s on 16 vCPUs (AMD EPYC)."]}}